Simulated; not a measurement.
{"property": "segregation of a dopant, solute or vacancy to a planar fault", "host": "GaN", "host_structure": "wurtzite", "fault": "I2 stacking fault on (0 0 0 1)", "guest": "O on a site of N, at a charge of +1", "series": ["Guests on sites of N at the I2 stacking fault on (0 0 0 1) in wurtzite GaN"], "definition": "A segregation energy is that of the cell with the guest at a site, less that with it at the reference, 12.6 Å from the fault's middle. A negative one means that the fault binds the guest. The cell has a uniform background of opposite charge, and no free carriers. The record is for this charge alone, which needn't be the stable one. The fault is polar: in r²SCAN an electron's potential energy steps by −0.191 eV across it, as the height rises towards the cation face. So a positive guest lies 0.191 eV higher anywhere above the fault, until free carriers screen the step. Its energies are shifted to count from the crystal on the other side, with the repeated cell's own field taken out. Every method takes r²SCAN's step, so they agree more than they otherwise would.", "method": "r²SCAN, with plane waves and PAW, in a fixed periodic cell of 240 sites, in which the faults lie 26 Å apart and the guest 11.0 Å from its images. The learned potential PET-MAD, which knows no charge, relaxed 24 starts, with the guest or its neighbours pushed off each site. r²SCAN relaxed every atom, from each ideal site, shaken and without symmetry. The plane waves faded out smoothly about a cutoff of 540 eV, with Gaussian smearing of 0.01 eV, and energies are taken to zero width. The k-mesh was 2×2×1, shifted off Γ. The DFT code's search for lower electronic states ran on each final structure, and included magnetic ones. HSE06 and PBEsol repeated the main sites as single points on r²SCAN's structures, at 510 and 510 eV. The structures were scaled by 1.000 for PBEsol, which brings the pure host to that functional's own volume. There is no spin–orbit coupling, and no vibration or temperature. Neighbours are listed out to 2.37 Å, or to 1.22 times the nearest one's distance if that is more.", "known_errors": "No segregation energy has been checked against a measurement. Wider or longer cells moved ten guests' energies by 0.003 eV (3%) on average, and at most by 0.019. A search with about three times the starts, and harder shakes, changed one of 32 cases drawn at random by over 0.01 eV: an interstitial H, by 0.08. None of those guests had a lone pair.", "segregation_energy_on_the_site_nearest_the_fault's_middle_eV": {"r2SCAN": 0.084, "HSE06": 0.079, "PBEsol": 0.084}, "agreement": "The methods agree on the sign. They span 0.005, or 6% of their mean size.", "lowest_site_near_the_fault": {"height_ang": -2.92, "segregation_energy_eV": {"r2SCAN": 0.004, "HSE06": -0.004, "PBEsol": 0.007}}, "sites": [{"height_ang": -0.32, "segregation_energy_eV": {"r2SCAN": 0.084, "HSE06": 0.079, "PBEsol": 0.084}, "r2SCAN": {"without_the_guest": {"stacking": "cubic", "neighbours_ang": "3 Ga at 1.947, 1 Ga at 1.954", "bader_charge_e": -1.66}, "neighbours_ang": "3 Ga at 2.028, 1 Ga at 2.052", "move_off_the_site_ang": 0.0, "bader_charge_e": -1.34, "gap_on_a_mesh_that_misses_the_band_edges_eV": 2.69}}, {"height_ang": 2.27, "segregation_energy_eV": {"r2SCAN": 0.179, "HSE06": 0.182, "PBEsol": 0.174}, "r2SCAN": {"without_the_guest": {"stacking": "cubic", "neighbours_ang": "3 Ga at 1.947, 1 Ga at 1.954", "bader_charge_e": -1.66}, "neighbours_ang": "3 Ga at 2.028, 1 Ga at 2.048", "move_off_the_site_ang": 0.0, "bader_charge_e": -1.34, "gap_on_a_mesh_that_misses_the_band_edges_eV": 2.66}}, {"height_ang": -2.92, "segregation_energy_eV": {"r2SCAN": 0.004, "HSE06": -0.004, "PBEsol": 0.007}, "r2SCAN": {"without_the_guest": {"stacking": "hexagonal", "neighbours_ang": "3 Ga at 1.946, 1 Ga at 1.952", "bader_charge_e": -1.66}, "neighbours_ang": "3 Ga at 2.027, 1 Ga at 2.044", "move_off_the_site_ang": 0.01, "bader_charge_e": -1.34, "gap_on_a_mesh_that_misses_the_band_edges_eV": 2.76}}, {"height_ang": 4.87, "segregation_energy_eV": {"r2SCAN": 0.193}, "r2SCAN": {"without_the_guest": {"stacking": "hexagonal", "neighbours_ang": "3 Ga at 1.946, 1 Ga at 1.952", "bader_charge_e": -1.67}, "neighbours_ang": "3 Ga at 2.029, 1 Ga at 2.040", "move_off_the_site_ang": 0.0, "bader_charge_e": -1.35, "gap_on_a_mesh_that_misses_the_band_edges_eV": 2.67}}, {"height_ang": -10.69, "segregation_energy_eV": {"r2SCAN": 0.0}, "r2SCAN": {"without_the_guest": {"stacking": "hexagonal", "neighbours_ang": "3 Ga at 1.946, 1 Ga at 1.952", "bader_charge_e": -1.67}, "neighbours_ang": "3 Ga at 2.029, 1 Ga at 2.044", "move_off_the_site_ang": 0.01, "bader_charge_e": -1.35, "gap_on_a_mesh_that_misses_the_band_edges_eV": 2.83}}, {"height_ang": 12.64, "role": "the reference", "stands_at_eV": 0.191, "r2SCAN": {"without_the_guest": {"stacking": "hexagonal", "neighbours_ang": "3 Ga at 1.946, 1 Ga at 1.952", "bader_charge_e": -1.67}, "neighbours_ang": "3 Ga at 2.029, 1 Ga at 2.044", "move_off_the_site_ang": 0.01, "bader_charge_e": -1.35, "gap_on_a_mesh_that_misses_the_band_edges_eV": 2.78}}], "clean_fault_r2SCAN": {"energy_mJ_per_m2": 52.3, "expansion_along_the_normal_ang": 0.009, "volume_for_each_site_ang3": 11.38}, "perfect_crystal_r2SCAN": {"space_group": "P6_3mc (186)", "unstrained_cell_to_which_the_indices_refer": {"a_ang": 3.184, "b_ang": 3.184, "c_ang": 5.184, "alpha": 90.0, "beta": 90.0, "gamma": 120.0}, "bulk_modulus_at_fixed_shape_and_sites_GPa": 197, "unstrained_gap_eV": 2.37}, "structures_r2SCAN": {"about": "The atoms are those nearest the guest, in Å from it, with z along the fault's normal.", "cell_ang": [[9.551, -5.514, 0.0], [0.0, 11.029, 0.0], [-1.592, -0.919, 25.93]], "at_a_height_of_-0.32_ang": ["O 0.000 0.000 0.000", "Ga 1.657 0.957 0.668", "Ga 0.000 -1.914 0.668", "Ga -1.658 0.957 0.668", "Ga 0.000 0.000 -2.052", "N 1.582 0.914 2.586", "N 0.000 -1.827 2.586", "N -1.583 0.914 2.586", "N 1.591 -0.919 -2.582", "N 0.000 1.838 -2.582", "N -1.592 -0.919 -2.582", "N 1.583 2.751 -0.006", "N 3.174 -0.005 -0.006", "N -1.591 -2.746 -0.006", "N 1.591 -2.746 -0.006", "N -3.174 -0.005 -0.006", "N -1.583 2.751 -0.006"], "at_the_reference": ["O 0.000 0.000 0.000", "Ga 0.000 -1.915 0.668", "Ga -1.659 0.958 0.668", "Ga 1.659 0.958 0.668", "Ga 0.000 0.000 -2.044", "N 1.592 0.919 -2.575", "N 0.000 -1.838 -2.575", "N -1.592 0.919 -2.575", "N -1.585 0.915 2.586", "N 0.000 -1.830 2.586", "N 1.585 0.915 2.586", "N 1.582 2.752 -0.002", "N 3.174 -0.006 -0.002", "N -1.592 -2.746 -0.002", "N 1.592 -2.746 -0.002", "N -3.174 -0.006 -0.002", "N -1.582 2.752 -0.002", "Ga 0.000 0.000 3.251"]}, "run_times": ["r²SCAN relaxation of the perfect crystal, in the DFT code (4 atoms): 12 s on 8 vCPUs (AMD EPYC).", "r²SCAN relaxation of a fault, with single points of it and of the perfect crystal, in the DFT code, 2 runs (20 to 40 atoms): 42 to 134 s each on 16 vCPUs (AMD EPYC).", "a search of a guest's sites and forms on the learned potential PET-MAD (240 atoms): 149 s on 16 vCPUs (AMD EPYC).", "r²SCAN runs of the wide cell without a guest, in the DFT code, 2 runs (240 atoms): 82 to 125 s each on 16 vCPUs (AMD EPYC, Intel Xeon).", "r²SCAN relaxation and single point of a guest at one site, in the DFT code, 6 runs (240 atoms): 647 to 1,534 s each on 16 vCPUs (Intel Xeon).", "HSE06 single points on r²SCAN's structures, in the DFT code (240 atoms): 4,902 s on 32 vCPUs (Intel Xeon).", "PBEsol search for the perfect crystal's volume, in the DFT code (4 atoms): 4 s on 8 vCPUs (AMD EPYC).", "PBEsol single points on r²SCAN's structures, in the DFT code, 4 runs (240 atoms): 278 to 300 s each on 16 vCPUs (Intel Xeon 6975P-C)."]}